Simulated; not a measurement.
{"material": "Pca2₁ HfO₂(110) on Fm-3m GeTe(110)", "family": "junctions of semiconductors and insulators", "design": {"substrate": "GeTe Fm-3m", "film": "HfO2 Pca2_1", "fit": 1}, "method": "One abrupt interface between two stoichiometric slabs in vacuum, at 0 K, with the film strained to the substrate. Indices are on the axes of each space group's standard setting. Each crystal was relaxed beforehand in r²SCAN+rVV10 in VASP. The learned potential PET-MAD ranked its faces and endings, and with D3 chose the arrangement, and but for magnetic metals and some other magnets set the film's thinning and inner displacements and each slab's far face, which DFT holds as they are. r²SCAN+rVV10 in our DFT code (PAW, 480 eV, dipole correction) relaxed up to 6 Å on each side of the interface, and the same atoms of each slab alone, for up to three pairs of endings. The values are those of the pair with the highest work of separation less the cost of its two cuts, which is the potential's less what the bare slabs gain in DFT. Band edges are those of the unstrained bulk crystals in HSE06, plus any spin–orbit shift from r²SCAN in VASP, lined up by the atoms' potentials in each slab's middle, and followed to the interface along any field there.", "check_against_measurements": {"summary": "The valence offsets were compared with published measurements on 103 pairs, whatever face was measured, and the conduction offsets on 40, many of them derived from measured gaps. They were 0.91 and 0.93 eV off (root mean square). Half of the valence offsets were within 0.38 eV, but 19 missed by over 1 eV, and the worst by 3.9 eV. Sorted afterwards, those with a face that is said to be made neutral by a partly filled plane, or with a warning of a field, did no better than predicting no change, and those with a gap of over 6 eV were about 1.2 eV off. The work and the dipole are unchecked. About a fifth of the library was added after this comparison: most of its magnets, ordered alloys and semimetals, every crystal of over 24 atoms, and those with Pr, Nd or a noble gas.", "properties": {"valence offset": {"bar": "missed, with a mean error in a change of 0.92 eV, against a bar of 0.35 and 1.76 for predicting no change", "least_change_taken_as_resolved": "0.95 eV"}, "conduction offset": {"bar": "missed, with a mean error in a change of 0.70 eV, against a bar of 0.35 and 1.42 for predicting no change", "least_change_taken_as_resolved": "0.95 eV"}}}, "known_limit": "Our DFT code often warns that a k-mesh, which is shifted off Γ, lacks the crystal's symmetry. For 107 bulk crystals with that warning, the HSE06 gaps were within 0.1 eV of VASP's. Its effect on the slabs is untested.", "warnings": ["Spin–orbit coupling may close or invert GeTe's gap, which these edges don't allow for, so they may be out by a few tenths of an eV.", "Nothing tests how far the two crystals would react in time, or whether this interface could be grown. Other faces, endings or oxygen contents can give very different values."], "substrate": {"formula": "GeTe", "space_group": "Fm-3m", "lattice_lengths_A": [5.945, 5.945, 5.945], "face": "(110)", "cells_in_the_ending": 1, "outer_planes_before_relaxing": "GeTe, GeTe at 2.1 Å", "on_the_relaxed_bare_face": "each element's outermost atom lies at a depth of 0.0 Å for Te and 0.3 Å for Ge", "hse06_gap_eV": 0.28, "r2scan_rvv10_gap_without_spin_orbit_coupling_eV": 0.12, "spin_orbit_coupling_included": true, "bare_ionisation_energy_eV": 4.54, "bare_electron_affinity_eV": 4.26}, "film": {"formula": "HfO2", "space_group": "Pca2_1", "lattice_lengths_A": [5.223, 5.015, 5.037], "face": "(110)", "cells_in_the_ending": 1, "outer_planes_before_relaxing": "HfO₃, Hf at 0.4 Å, O at 0.9 Å, O at 1.3 Å", "on_the_relaxed_bare_face": "each element's outermost atom lies at a depth of 0.0 Å for O and 0.4 Å for Hf", "note": "The lattice lengths are the unstrained crystal's, and the bare levels the strained film's.", "hse06_gap_eV": 6.04, "r2scan_rvv10_gap_without_spin_orbit_coupling_eV": 4.95, "spin_orbit_coupling_included": true, "bare_ionisation_energy_eV": 7.22, "bare_electron_affinity_eV": 1.18}, "fit": "2 cells of HfO₂(110) on 3 of GeTe(110), with [1-10] along [1-1-2], in 75.0 Å² and 186 atoms; the film is strained by +2.2% and +0.6% in the plane and −0.7% along its normal", "values": {"valence_offset_eV": -3.71, "conduction_offset_eV": 2.05, "work_of_separation_J_per_m2": 0.82, "shortest_distance_across_A": 1.88, "interface_dipole_eV": -1.03, "alignment": "straddling (type I), with the lower conduction edge in GeTe and the higher valence edge in GeTe"}, "standard_errors": {}, "definitions": {"valence_offset_eV": "The film's valence edge less the substrate's.", "conduction_offset_eV": "The film's conduction edge less the substrate's.", "work_of_separation_J_per_m2": "The energy to part the interface into two relaxed slabs, with the film still strained.", "shortest_distance_across_A": "The shortest distance between an atom of the substrate and one of the film.", "interface_dipole_eV": "How far joining raises the film's levels against the substrate's, from where a common vacuum level puts them."}, "search": ["the learned potential PET-MAD, with D3's dispersion, relaxed 32 placings of 2 pairs of endings, and has a work of separation of 0.90 J/m² for this one", "GeTe ends, before relaxing and in one cell of its face, in GeTe, GeTe at 2.1 Å", "HfO₂ ends, before relaxing and in one cell of its face, in HfO₃, Hf at 0.4 Å, O at 0.9 Å, O at 1.3 Å"], "other_endings": ["in the same DFT with HfO₂ ending in O, Hf₂O at 0.6 Å, O₂ at 0.9 Å, HfO₃ at 2.4 Å, which ranks 0.07 J/m² behind: valence offset −3.68 eV, conduction offset +2.08 eV, dipole −0.87 eV and work of separation 0.90 J/m², with a bare ionisation energy of 7.35 eV for HfO₂ and O–Ge nearest across (its joined cell's furthest atom, of Ge, moved 1.26 Å; less sure, for a rearranged joined cell)"], "bonding": "shortest distance across 1.88 Å (O–Ge, the film's atom first); contacts within 1.17 times their covalent radii and 0.7 Å of both atoms' shortest: O–Ge 2.7 per nm² at 1.88–1.97 Å, Hf–Te 2.7 per nm² at 2.97–3.04 Å, Hf–Ge 2.7 per nm² at 3.04–3.14 Å", "structure": {"cell_A": [[4.204, 5.945, 0.0], [-8.407, 5.945, 0.0], [0.0, 0.0, 53.76]], "symbols": "Ge Te Ge Te Ge Te Ge Te Ge Te Ge Te Ge Te Ge Te Ge Te Ge Te Ge Te Ge Te Ge Te Ge Te Ge Te Ge Te Ge Te Ge Te Ge Te Ge Te Ge Te Ge Te Ge Te Ge Te Ge Te Ge Te Ge Te Ge Te Ge Te Ge Te Ge Te Ge Te Ge Te O O O Hf Hf O O Hf Hf O O O O O O Hf Hf O O Hf Hf O O O O O O Hf Hf O O Hf Hf O O O O O O Hf Hf O O Hf Hf O O O O O O Hf Hf O O Hf Hf O O O O O O Hf Hf O O Hf Hf O O O O O O Hf Hf O O Hf Hf O O O O O O Hf Hf O O Hf Hf O O O O O O Hf Hf O O Hf Hf O O O O O O Hf Hf O O Hf Hf O O O", "substrate_atoms": 66, "positions_from_the_learned_potential_A": [[-4.2, 6.12, 7.19], [-4.2, 8.83, 6.89], [-2.1, 8.98, 8.78], [-2.1, 5.88, 9.02], [-4.2, 6.14, 11.31], [-4.2, 8.86, 11.22], [-2.1, 8.92, 13.26], [-2.1, 5.94, 13.26], [-4.2, 5.94, 15.36], [-4.2, 8.92, 15.36], [-2.1, 8.92, 17.46], [-2.1, 5.94, 17.46], [-4.2, 5.94, 19.57], [-4.2, 8.92, 19.57], [-2.1, 8.92, 21.67], [-2.1, 5.94, 21.67], [-4.3, 5.79, 23.72], [-4.24, 8.96, 23.72], [-2.12, 8.9, 26.07], [-2.13, 6.02, 26.21], [-4.31, 5.68, 27.86], [-4.17, 8.98, 27.95], [0.0, 0.17, 7.19], [0.0, 2.89, 6.89], [2.11, 3.04, 8.78], [-6.3, 5.88, 9.02], [0.0, 0.19, 11.31], [-0.0, 2.92, 11.22], [-6.31, 8.92, 13.26], [-6.31, 5.94, 13.26], [0.0, 0.0, 15.36], [0.0, 2.97, 15.36], [2.1, 2.97, 17.46], [-6.31, 5.94, 17.46], [0.0, 0.0, 19.57], [0.0, 2.97, 19.57], [2.1, 2.97, 21.67], [-6.31, 5.94, 21.67], [-4.22, 11.7, 23.66], [0.06, 3.03, 23.69], [-6.26, 8.8, 25.93], [-6.19, 6.0, 25.91], [-4.17, 11.81, 28.83], [-0.12, 2.94, 27.83], [0.0, 6.12, 7.19], [0.0, 8.83, 6.89], [-2.1, 3.04, 8.78], [2.1, 5.88, 9.02], [0.0, 6.14, 11.31], [-0.0, 8.86, 11.22], [-2.1, 2.97, 13.26], [2.1, 5.94, 13.26], [0.0, 5.94, 15.36], [-0.0, 8.92, 15.36], [-2.1, 2.97, 17.46], [2.1, 5.94, 17.46], [0.0, 5.94, 19.57], [-0.0, 8.92, 19.57], [-2.1, 2.97, 21.67], [2.1, 5.94, 21.67], [0.1, 5.79, 23.75], [-4.22, 3.03, 23.64], [-2.23, 2.82, 25.89], [1.98, 5.97, 25.99], [0.03, 5.62, 27.86], [-4.18, 3.0, 27.76], [-1.93, 4.14, 46.87], [2.48, 6.41, 46.84], [0.22, 2.51, 46.67], [-1.98, 6.13, 46.41], [-4.0, 3.45, 46.38], [-0.18, 7.2, 46.36], [0.97, 4.55, 45.53], [-0.8, 3.39, 45.14], [1.41, 6.49, 45.12], [-2.82, 2.73, 44.8], [-1.58, 5.37, 44.67], [-0.73, 1.19, 44.66], [0.14, 6.96, 43.32], [0.13, 3.42, 43.28], [2.18, 5.37, 43.16], [-4.12, 3.12, 43.0], [-1.96, 6.27, 42.85], [-2.48, 4.2, 42.44], [-1.24, 1.49, 41.95], [1.22, 6.27, 41.47], [-0.8, 3.39, 41.35], [-0.79, 5.63, 41.22], [0.36, 8.2, 41.12], [1.24, 4.04, 41.09], [-2.04, 3.87, 39.7], [2.15, 6.27, 39.67], [-0.01, 2.27, 39.57], [-2.11, 6.01, 39.44], [-4.14, 3.14, 39.31], [-0.46, 7.05, 38.84], [0.77, 4.34, 38.36], [-0.96, 3.18, 37.88], [1.21, 6.24, 37.76], [-2.97, 2.54, 37.63], [-1.82, 5.11, 37.53], [-0.95, 0.94, 37.5], [-0.02, 6.72, 36.11], [-0.03, 3.17, 36.07], [2.0, 5.12, 35.98], [-0.09, 8.86, 35.84], [-2.13, 5.99, 35.72], [-2.63, 3.96, 35.25], [-1.38, 1.23, 34.7], [1.04, 6.02, 34.32], [-0.96, 3.15, 34.18], [-0.96, 5.42, 34.02], [0.25, 7.98, 33.92], [1.04, 3.79, 33.86], [-2.17, 3.68, 32.52], [1.95, 5.99, 32.46], [-0.19, 2.01, 32.25], [-2.27, 5.79, 32.22], [-0.06, 8.89, 32.1], [-0.64, 6.89, 31.65], [0.74, 4.06, 30.96], [-1.18, 3.12, 30.7], [0.95, 6.06, 30.7], [-3.0, 2.22, 30.61], [-1.8, 4.92, 30.36], [2.94, 6.26, 30.09], [-6.13, 7.12, 46.87], [-1.73, 9.38, 46.84], [-3.98, 5.49, 46.67], [2.22, 3.16, 46.41], [0.2, 0.48, 46.38], [-4.39, 10.17, 46.36], [-3.24, 7.52, 45.53], [-5.01, 6.36, 45.14], [-2.79, 9.46, 45.12], [-7.02, 5.71, 44.8], [-5.78, 8.35, 44.67], [-4.94, 4.16, 44.66], [-4.07, 9.93, 43.32], [-4.08, 6.39, 43.28], [-2.02, 8.35, 43.16], [0.08, 0.15, 43.0], [2.24, 3.29, 42.85], [-6.68, 7.17, 42.44], [-5.45, 4.46, 41.95], [-2.98, 9.24, 41.47], [-5.01, 6.36, 41.35], [-4.99, 8.6, 41.22], [-3.84, 11.18, 41.12], [-2.97, 7.01, 41.09], [-6.24, 6.84, 39.7], [-2.05, 9.24, 39.67], [-4.22, 5.25, 39.57], [2.1, 3.03, 39.44], [0.06, 0.17, 39.31], [-4.66, 10.02, 38.84], [-3.43, 7.31, 38.36], [-5.17, 6.15, 37.88], [-2.99, 9.22, 37.76], [-7.18, 5.51, 37.63], [-6.03, 8.08, 37.53], [-5.16, 3.92, 37.5], [-4.23, 9.69, 36.11], [-4.24, 6.14, 36.07], [-2.2, 8.1, 35.98], [4.11, 5.89, 35.84], [2.08, 3.02, 35.72], [-6.85, 6.92, 35.25], [-5.62, 4.22, 34.76], [-3.18, 8.98, 34.34], [-5.17, 6.12, 34.21], [-5.18, 8.35, 34.01], [-4.05, 10.93, 33.92], [-3.14, 6.8, 33.9], [-6.44, 6.49, 32.53], [-2.21, 8.94, 32.55], [-4.33, 5.05, 32.44], [-6.48, 8.66, 32.11], [4.04, 5.85, 32.13], [-4.77, 9.75, 31.65], [-3.51, 7.03, 30.98], [-5.34, 5.94, 30.79], [-3.09, 9.03, 30.75], [-7.37, 5.3, 30.41], [-6.12, 7.72, 30.38], [-1.17, 9.73, 30.42]], "relaxed_positions_A": [[-4.2, 6.12, 7.19], [-4.2, 8.83, 6.89], [-2.1, 8.98, 8.78], [-2.1, 5.88, 9.02], [-4.2, 6.14, 11.31], [-4.2, 8.86, 11.22], [-2.1, 8.92, 13.26], [-2.1, 5.94, 13.26], [-4.2, 5.94, 15.36], [-4.2, 8.92, 15.36], [-2.1, 8.92, 17.46], [-2.1, 5.94, 17.46], [-4.2, 5.94, 19.57], [-4.2, 8.92, 19.57], [-2.1, 8.92, 21.67], [-2.1, 5.94, 21.67], [-4.29, 5.77, 23.71], [-4.23, 8.96, 23.72], [-2.11, 8.87, 26.06], [-2.14, 5.99, 26.17], [-4.32, 5.63, 27.82], [-4.18, 8.96, 27.96], [0.0, 0.17, 7.19], [0.0, 2.89, 6.89], [2.11, 3.04, 8.78], [-6.3, 5.88, 9.02], [0.0, 0.19, 11.31], [-0.0, 2.92, 11.22], [-6.31, 8.92, 13.26], [-6.31, 5.94, 13.26], [0.0, 0.0, 15.36], [0.0, 2.97, 15.36], [2.1, 2.97, 17.46], [-6.31, 5.94, 17.46], [0.0, 0.0, 19.57], [0.0, 2.97, 19.57], [2.1, 2.97, 21.67], [-6.31, 5.94, 21.67], [-4.19, 11.71, 23.63], [0.06, 3.0, 23.71], [-6.26, 8.76, 25.87], [-6.22, 5.96, 25.87], [-4.16, 11.76, 28.8], [-0.12, 2.88, 27.82], [0.0, 6.12, 7.19], [0.0, 8.83, 6.89], [-2.1, 3.04, 8.78], [2.1, 5.88, 9.02], [0.0, 6.14, 11.31], [-0.0, 8.86, 11.22], [-2.1, 2.97, 13.26], [2.1, 5.94, 13.26], [0.0, 5.94, 15.36], [0.0, 8.92, 15.36], [-2.1, 2.97, 17.46], [2.1, 5.94, 17.46], [0.0, 5.94, 19.57], [0.0, 8.92, 19.57], [-2.1, 2.97, 21.67], [2.1, 5.94, 21.67], [0.11, 5.77, 23.72], [-4.22, 3.01, 23.65], [-2.23, 2.79, 25.89], [1.99, 5.94, 25.96], [0.04, 5.55, 27.81], [-4.18, 2.95, 27.76], [-1.92, 4.13, 46.85], [2.48, 6.39, 46.82], [0.23, 2.5, 46.66], [-1.98, 6.12, 46.39], [-4.0, 3.44, 46.37], [-0.18, 7.19, 46.34], [0.97, 4.54, 45.52], [-0.8, 3.37, 45.12], [1.42, 6.48, 45.11], [-2.81, 2.72, 44.78], [-1.57, 5.36, 44.65], [-0.73, 1.18, 44.65], [0.14, 6.95, 43.31], [0.13, 3.41, 43.26], [2.19, 5.36, 43.14], [-4.11, 3.11, 42.98], [-1.95, 6.25, 42.84], [-2.47, 4.19, 42.42], [-1.24, 1.48, 41.93], [1.23, 6.26, 41.46], [-0.8, 3.38, 41.34], [-0.78, 5.62, 41.21], [0.37, 8.19, 41.11], [1.24, 4.02, 41.07], [-2.03, 3.86, 39.68], [2.16, 6.25, 39.65], [-0.01, 2.26, 39.55], [-2.1, 6.0, 39.42], [-4.14, 3.13, 39.3], [-0.45, 7.04, 38.83], [0.78, 4.33, 38.34], [-0.96, 3.17, 37.87], [1.22, 6.23, 37.75], [-2.97, 2.53, 37.61], [-1.82, 5.1, 37.51], [-0.95, 0.93, 37.48], [-0.02, 6.71, 36.09], [-0.03, 3.16, 36.06], [2.01, 5.11, 35.96], [-0.08, 8.85, 35.83], [-2.12, 5.98, 35.7], [-2.63, 3.95, 35.24], [-1.39, 1.23, 34.72], [1.05, 6.01, 34.29], [-0.96, 3.14, 34.16], [-0.95, 5.4, 34.02], [0.24, 7.97, 33.91], [1.04, 3.76, 33.85], [-2.17, 3.67, 32.52], [1.95, 5.97, 32.45], [-0.2, 1.99, 32.25], [-2.27, 5.77, 32.2], [-0.05, 8.87, 32.07], [-0.63, 6.87, 31.65], [0.74, 4.04, 30.98], [-1.17, 3.1, 30.68], [0.95, 6.04, 30.67], [-2.98, 2.19, 30.62], [-1.79, 4.9, 30.36], [2.94, 6.21, 30.1], [-6.12, 7.11, 46.85], [-1.72, 9.37, 46.82], [-3.98, 5.48, 46.66], [2.23, 3.15, 46.39], [0.21, 0.47, 46.37], [-4.38, 10.16, 46.34], [-3.23, 7.51, 45.52], [-5.0, 6.35, 45.12], [-2.79, 9.45, 45.11], [-7.01, 5.7, 44.78], [-5.78, 8.34, 44.65], [-4.93, 4.15, 44.65], [-4.06, 9.92, 43.31], [-4.07, 6.38, 43.26], [-2.01, 8.34, 43.14], [0.09, 0.14, 42.98], [2.25, 3.28, 42.84], [-6.67, 7.16, 42.42], [-5.44, 4.45, 41.93], [-2.97, 9.23, 41.46], [-5.0, 6.35, 41.34], [-4.98, 8.59, 41.21], [-3.83, 11.17, 41.11], [-2.96, 7.0, 41.07], [-6.24, 6.83, 39.68], [-2.04, 9.23, 39.65], [-4.21, 5.23, 39.55], [2.1, 3.02, 39.42], [0.07, 0.15, 39.3], [-4.65, 10.01, 38.83], [-3.42, 7.3, 38.34], [-5.16, 6.14, 37.87], [-2.98, 9.21, 37.75], [-7.17, 5.5, 37.61], [-6.02, 8.07, 37.51], [-5.15, 3.9, 37.48], [-4.22, 9.68, 36.09], [-4.23, 6.13, 36.06], [-2.19, 8.09, 35.96], [4.12, 5.88, 35.83], [2.08, 3.01, 35.7], [-6.85, 6.91, 35.25], [-5.63, 4.21, 34.77], [-3.17, 8.97, 34.31], [-5.16, 6.11, 34.18], [-5.17, 8.33, 34.02], [-4.06, 10.92, 33.91], [-3.14, 6.78, 33.89], [-6.44, 6.48, 32.53], [-2.2, 8.91, 32.54], [-4.33, 5.03, 32.44], [-6.48, 8.65, 32.09], [4.04, 5.83, 32.11], [-4.76, 9.71, 31.65], [-3.51, 7.01, 30.98], [-5.34, 5.91, 30.78], [-3.09, 9.01, 30.72], [-7.36, 5.26, 30.41], [-6.13, 7.69, 30.37], [-1.16, 9.7, 30.42]], "largest_force_eV_per_A": 0.075}, "run_times": ["structure search with the learned potential PET-MAD and D3 (186 atoms): 646 s on 16 vCPUs (AMD EPYC).", "r²SCAN+rVV10 potentials and edges of a bulk crystal in our DFT code, 2 runs (2 to 12 atoms): 3 to 10 s each on 16 vCPUs (AMD EPYC, Intel Xeon).", "HSE06 band edges of a bulk crystal in our DFT code, 2 runs (2 to 12 atoms): 5 to 11 s each on 16 vCPUs (AMD EPYC).", "r²SCAN+rVV10 relaxation of a slab in our DFT code, 5 runs (66 to 186 atoms): 52 to 524 s each on 16 vCPUs (AMD EPYC, Intel Xeon).", "r²SCAN+rVV10 single point of a slab in our DFT code, 5 runs (66 to 186 atoms): 40 to 332 s each on 16 vCPUs (AMD EPYC, Intel Xeon)."]}